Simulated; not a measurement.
{"formula": "RuSb2O6", "space_group": "P4_2/mnm", "property": "orbital make-up of the electronic states", "method": {"name": "r²SCAN, with Löwdin's projections of the states", "program": "our DFT code", "known_error": "In our tests on 61 crystals, our DFT code and VASP agreed within 0.05 eV on a centre and 1 point on a share nine times in ten, but another choice of orbitals often changes a share by 10 to 60% of itself, and typically moves a centre by 0.1 eV, or by 0.3 for an early metal's d and 0.7 for a metal's p."}, "notes": ["Our DFT code projects the states on free atoms' orbitals, made orthogonal by Löwdin's method, and our own script averages over energy, so counts and shares are approximate.", "A shell's centre is the mean energy of the middle 80% of its filled states, over all its element's atoms, and its marks are the means around their 10% and 90% points. Its count includes its share of the bonds, so a formally empty shell has one too.", "What a shell has below the lowest energy that is counted, as in the 2s bands of N, O and F, is left out, so its count can be short.", "Energies are from the Fermi level, and states are counted down to −12 eV, or −17 for Sb 5s. A shell may have gaps between its marks, so its centre is a mean and needn't be a level. Weight in a distant band can pull a mark far out, and the centre too.", "Densities of states are of both spins, and are converged to about 5%, except beside narrow peaks and in dips. Those at the Fermi level are averaged over about 0.1 eV, so beside a steep edge they take in its tail.", "The rest of the states lies in shells that aren't named, such as most elements' outer s, or in no orbital, as between the atoms. Most metals' empty p shells aren't projected on, so their neighbours' counts and shares take in part of that weight.", "These states are calculated without spin–orbit coupling, which would split Sb 5p.", "The remaining notes are on the crystal's structure and ground state.", "Without a U, r²SCAN can turn an insulating oxide or halide with moments into a metal.", "r²SCAN can give a metal moments that are too large, or that the real one lacks, and can choose the wrong order."], "caution": "The crystal's structure or ground state is in some doubt; see the notes after the results.", "structure": {"cell": {"a": 4.7, "c": 9.493}, "sites": [["Ru", "2a", 0, 0, 0], ["Sb", "4e", 0, 0, 0.3335], ["O", "4f", 0.3099, 0.3099, 0], ["O", "8j", 0.3045, 0.3045, 0.3291]], "relaxed_in": "r²SCAN", "starting_structure": "a guess, made by putting other elements into another crystal's structure, and relaxing or resizing it with learned potentials"}, "values": {"filled_shells": {"Ru 4d": {"electrons_per_atom": 6.5, "centre_eV": -1.9, "lower_mark_eV": -7.0, "upper_mark_eV": -0.2}, "Sb 5s": {"electrons_per_atom": 0.9, "centre_eV": -10.22, "lower_mark_eV": -12.5, "upper_mark_eV": -1.5}, "Sb 5p": {"electrons_per_atom": 1.1, "centre_eV": -7.81, "lower_mark_eV": -9.3, "upper_mark_eV": -5.2}, "O 2p": {"electrons_per_atom": 4.9, "centre_eV": -5.79, "lower_mark_eV": -8.8, "upper_mark_eV": -3.9}}, "states_at_the_fermi_level_per_eV_per_atom": 0.32, "mean_states_per_eV_per_atom_in_ranges_from_the_fermi_level": {"−1.5 to 0 eV": 0.43, "−0.3 to 0 eV": 0.38, "0 to 0.3 eV": 0.13, "0 to 1.5 eV": 0.15}, "shares_at_the_fermi_level_percent": {"Ru 4d": 74, "O 2p": 19, "Sb 5s": 3, "Sb 5p": 1, "the rest": 3}, "states_at_the_fermi_level_per_eV_per_atom_of_its_element": {"Ru 4d": 2.11, "Sb 5s": 0.045, "Sb 5p": 0.015, "O 2p": 0.088}}, "ground_state": {"method": "r²SCAN", "program": "our DFT code", "energy_above_hull_meV_per_atom": 92, "magnetic_order": "ferromagnetic", "kind_of_order_is_decided_in_this_method": false}, "notes_on_the_results": {"notes": ["Within 1.5 eV of the Fermi level the density of states, per eV and atom and averaged over about 0.1 eV, is highest (0.67) at −0.40 eV. It stays above half of that from −0.88 to −0.28 eV. Within 1.5 eV of the Fermi level it is lowest (0.083) at +1.45 eV.", "The remaining notes are on the crystal's structure and ground state.", "The magnetic order is undecided, since a rougher run with opposed spins, which are slight within the atomic spheres, ended near or below parallel spins and wasn't followed up."]}, "run_times": {"this_property": ["Our DFT code, r²SCAN single point with density of states (18 atoms, 256 k-points, 1,372-point k-mesh for the density of states, spin-polarised): 47 s on 16 vCPUs (AMD EPYC)."]}}